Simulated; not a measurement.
{"material": "amorphous Ge₂₆As₁₆Ga₁₂Se₃₄Te₁₂", "family": "chalcogenide glasses", "design": {"Ge": 26, "As": 16, "Sb": 0, "Si": 0, "Ga": 12, "chalcogens": {"Se": 74, "Te": 26}}, "nominal_atomic_percent": {"Ge": 26, "As": 16, "Ga": 12, "Se": 34.04, "Te": 11.96}, "method": "One small cell of this glass, which a learned potential quenched from the melt. r²SCAN-D3 in the DFT code relaxed the atoms without spin, in a cell whose volume the potential had set, and HSE06 was run on the result. A gap lies between a cell's highest filled and lowest empty levels at Γ. The gap without tail states leaves about four orbitals per hundred atoms out of each band. The formation energy is from the elements' crystals, with no correction. The quench is many orders of magnitude faster than any real melt's, and the glass has no hydrogen or pores, so a deposited film may be denser or lighter. This composition may crystallise or unmix when it is really melted. In tests r²SCAN-D3 lowered the potential's resting cells by 20 to 75 meV/atom, so the potential's structures are approximate.", "check_against_measurements": "None of these values has been checked against measurements.", "atoms_in_the_cell": {"As": 13, "Ga": 9, "Ge": 21, "Se": 27, "Te": 10}, "shows_crystalline_order": false, "formation_energy_ev_per_atom": -0.158, "r2scan_gap_ev": 0.597, "r2scan_gap_without_tail_states_ev": 1.369, "hse06_gap_ev": 0.924, "hse06_gap_without_tail_states_ev": 1.745, "relaxation": {"converged": true, "steps": 11, "energy_change_ev": -1.92, "largest_force_left_ev_per_angstrom": 0.032}, "structure_from_the_learned_potential": {"cubic_cell_side_angstrom": 13.12, "positions_angstrom": {"As": [[2.323, 2.602, 10.634], [12.956, 3.778, 3.479], [1.251, 1.781, 4.044], [7.395, 0.304, 5.194], [8.66, 0.344, 3.053], [4.938, 6.238, 7.955], [7.508, 2.695, 5.854], [4.471, 3.537, 11.306], [9.653, 1.156, 8.057], [6.418, 11.3, 1.582], [6.789, 0.629, 1.432], [10.653, 3.206, 4.219], [8.379, 10.957, 3.052]], "Ga": [[2.637, 9.56, 11.221], [12.966, 12.45, 6.512], [5.723, 1.458, 11.104], [12.683, 4.051, 7.432], [12.168, 9.138, 10.306], [2.562, 7.941, 1.417], [1.253, 10.062, 4.146], [5.861, 7.087, 12.336], [8.439, 9.186, 9.071]], "Ge": [[9.324, 12.472, 6.423], [12.813, 6.36, 12.403], [6.495, 8.97, 5.545], [12.428, 3.234, 1.145], [5.712, 4.42, 9.41], [5.939, 6.694, 2.613], [5.832, 3.209, 4.096], [6.051, 8.415, 8.906], [4.996, 1.03, 3.101], [5.982, 2.555, 7.79], [0.963, 9.323, 7.272], [3.465, 4.719, 6.58], [9.986, 12.057, 12.651], [9.755, 7.786, 0.834], [12.924, 12.243, 10.093], [2.334, 0.39, 11.987], [11.838, 1.306, 9.187], [8.227, 0.156, 9.738], [0.851, 6.776, 4.32], [9.536, 4.8, 2.649], [12.875, 0.093, 3.045]], "Se": [[11.306, 12.44, 4.811], [7.127, 4.338, 2.268], [5.073, 9.902, 7.342], [8.093, 1.681, 11.532], [9.861, 7.063, 3.215], [3.666, 2.45, 7.183], [12.62, 8.735, 5.214], [12.057, 10.754, 8.25], [0.779, 11.282, 2.207], [4.67, 12.879, 12.364], [3.044, 10.007, 0.381], [10.444, 4.4, 0.442], [11.902, 0.912, 1.014], [0.343, 1.553, 7.373], [0.218, 7.459, 1.435], [12.217, 10.87, 12.023], [10.08, 10.373, 1.447], [8.378, 11.074, 10.668], [1.319, 5.698, 6.98], [4.169, 6.16, 0.768], [1.968, 11.419, 6.031], [2.92, 8.275, 3.876], [5.055, 8.99, 11.027], [5.928, 0.349, 8.847], [7.234, 8.155, 0.911], [1.109, 7.855, 10.497], [3.989, 4.768, 4.269]], "Te": [[1.282, 4.083, 12.721], [7.451, 5.508, 10.984], [10.608, 4.93, 6.146], [7.028, 6.36, 6.425], [2.419, 11.787, 9.775], [4.724, 11.541, 3.55], [2.775, 1.807, 1.919], [10.178, 7.552, 10.103], [9.005, 9.811, 6.565], [11.748, 3.834, 9.876]]}}, "structure_relaxed_by_dft": {"cubic_cell_side_angstrom": 13.12, "positions_angstrom": {"As": [[2.167, 2.654, 10.521], [12.981, 3.859, 3.262], [1.212, 1.877, 3.9], [7.312, 0.306, 5.231], [8.555, 0.333, 3.072], [4.957, 6.547, 7.948], [7.539, 2.741, 5.857], [4.321, 3.647, 11.149], [9.571, 1.275, 7.908], [6.267, 11.271, 1.472], [6.758, 0.611, 1.332], [10.753, 3.159, 4.162], [8.234, 10.983, 2.97]], "Ga": [[2.75, 9.49, 11.351], [12.946, 12.545, 6.495], [5.697, 1.634, 11.144], [12.646, 3.931, 7.562], [12.209, 9.099, 10.256], [2.586, 7.886, 1.503], [1.154, 9.985, 4.314], [5.903, 7.084, 12.377], [8.491, 9.281, 9.047]], "Ge": [[9.308, 12.572, 6.324], [12.817, 6.387, 12.237], [6.476, 9.169, 5.512], [12.355, 3.21, 0.982], [5.616, 4.576, 9.297], [5.925, 6.491, 2.796], [5.773, 3.064, 4.112], [6.143, 8.469, 8.977], [4.985, 0.961, 2.961], [5.908, 2.582, 7.729], [1.579, 9.95, 7.734], [3.667, 4.52, 6.55], [10.087, 11.953, 12.476], [9.717, 7.84, 0.852], [0.107, 12.46, 10.387], [2.248, 0.418, 11.873], [11.489, 1.236, 9.532], [8.173, 0.297, 9.613], [0.766, 6.682, 4.708], [9.554, 4.713, 2.607], [12.882, 0.104, 2.976]], "Se": [[11.266, 12.266, 4.782], [7.106, 4.152, 2.231], [5.13, 9.997, 7.409], [8.117, 1.815, 11.386], [9.854, 6.959, 3.216], [3.694, 2.079, 6.973], [12.759, 8.658, 5.616], [12.319, 11.016, 8.374], [0.562, 11.142, 2.292], [4.579, 0.018, 12.46], [2.931, 10.008, 0.511], [10.333, 4.317, 0.334], [11.773, 0.872, 1.004], [0.176, 1.467, 7.75], [0.323, 7.093, 1.362], [12.293, 10.751, 12.018], [10.033, 10.391, 1.442], [8.392, 11.21, 10.614], [1.406, 5.417, 7.081], [4.232, 6.174, 0.825], [2.007, 11.707, 5.901], [2.877, 8.265, 3.94], [5.185, 9.052, 11.139], [5.9, 0.385, 8.828], [7.215, 7.99, 1.075], [1.191, 7.846, 10.45], [3.891, 4.527, 4.062]], "Te": [[1.326, 4.082, 12.655], [7.411, 5.444, 11.006], [10.714, 4.867, 6.106], [7.018, 6.496, 6.334], [2.774, 11.572, 9.726], [4.741, 11.525, 3.611], [2.742, 1.624, 1.785], [10.272, 7.559, 9.785], [9.047, 9.955, 6.544], [11.503, 3.849, 9.94]]}}, "run_times": ["a learned potential's quench at 0.5 K/ps in LAMMPS, 4 melts to a run, 4 runs (400 to 401 atoms): 5,470 to 8,622 s each on 4 vCPUs (AMD EPYC).", "a learned potential's quench of 6 small cells in LAMMPS (80 atoms): 282 s on 4 vCPUs (AMD EPYC).", "r²SCAN-D3 relaxation, 6 runs (78 to 80 atoms): 81 to 247 s each on 16 vCPUs (AMD EPYC, Intel Xeon).", "r²SCAN-D3 single point, 6 runs (78 to 80 atoms): 9 to 32 s each on 16 vCPUs (AMD EPYC, Intel Xeon).", "HSE06 single point, 6 runs (78 to 80 atoms): 25 to 83 s each on 16 vCPUs (AMD EPYC)."]}